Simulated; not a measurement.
{"material": "Pm-3m BaZrO₃(110) on F-43m GaAs(110)", "family": "junctions of semiconductors and insulators", "design": {"substrate": "GaAs", "film": "BaZrO3", "fit": 1}, "method": "One abrupt interface between two stoichiometric slabs in vacuum, at 0 K, with the film strained to the substrate. Indices are on the axes of each space group's standard setting. Each crystal was relaxed beforehand in r²SCAN+rVV10 in VASP. The learned potential PET-MAD ranked its faces and endings, and with D3 chose the arrangement, and but for magnetic metals and some other magnets set the film's thinning and inner displacements and each slab's far face, which DFT holds as they are. r²SCAN+rVV10 in our DFT code (PAW, 480 eV, dipole correction) relaxed up to 6 Å on each side of the interface, and the same atoms of each slab alone, for up to three pairs of endings. The values are those of the pair with the highest work of separation less the cost of its two cuts, which is the potential's less what the bare slabs gain in DFT. Band edges are those of the unstrained bulk crystals in HSE06, plus any spin–orbit shift from r²SCAN in VASP, lined up by the atoms' potentials in each slab's middle, and followed to the interface along any field there.", "check_against_measurements": {"summary": "The valence offsets were compared with published measurements on 103 pairs, whatever face was measured, and the conduction offsets on 40, many of them derived from measured gaps. They were 0.91 and 0.93 eV off (root mean square). Half of the valence offsets were within 0.38 eV, but 19 missed by over 1 eV, and the worst by 3.9 eV. Sorted afterwards, those with a face that is said to be made neutral by a partly filled plane, or with a warning of a field, did no better than predicting no change, and those with a gap of over 6 eV were about 1.2 eV off. The work and the dipole are unchecked. About a fifth of the library was added after this comparison: most of its magnets, ordered alloys and semimetals, every crystal of over 24 atoms, and those with Pr, Nd or a noble gas.", "properties": {"valence offset": {"bar": "missed, with a mean error in a change of 0.92 eV, against a bar of 0.35 and 1.76 for predicting no change", "least_change_taken_as_resolved": "0.95 eV"}, "conduction offset": {"bar": "missed, with a mean error in a change of 0.70 eV, against a bar of 0.35 and 1.42 for predicting no change", "least_change_taken_as_resolved": "0.95 eV"}}}, "known_limit": "An outer plane is only partly filled on BaZrO₃(110) (which keeps O of a plane of O₂). Such a face's bare levels may be far from a real surface's, and so may the line-up where the crystals hardly bond. The comparison with measurements didn't count these among its partly filled polar planes. Our DFT code often warns that a k-mesh, which is shifted off Γ, lacks the crystal's symmetry. For 107 bulk crystals with that warning, the HSE06 gaps were within 0.1 eV of VASP's. Its effect on the slabs is untested.", "warnings": ["Nothing tests whether the two crystals would react, or whether this interface could be grown. Other faces, endings or oxygen contents can give very different values."], "substrate": {"formula": "GaAs", "space_group": "F-43m", "lattice_lengths_A": [5.65, 5.65, 5.65], "face": "(110)", "cells_in_the_ending": 1, "outer_planes_before_relaxing": "GaAs, GaAs at 2.0 Å", "hse06_gap_eV": 1.31, "r2scan_rvv10_gap_without_spin_orbit_coupling_eV": 1.02, "spin_orbit_coupling_included": true, "bare_ionisation_energy_eV": 5.17, "bare_electron_affinity_eV": 3.87}, "film": {"formula": "BaZrO3", "space_group": "Pm-3m", "lattice_lengths_A": [4.195, 4.195, 4.195], "face": "(110)", "cells_in_the_ending": 1, "outer_planes_before_relaxing": "O, BaZrO at 1.5 Å, O₂ at 3.0 Å", "note": "The lattice lengths are the unstrained crystal's, and the bare levels the strained film's.", "hse06_gap_eV": 4.68, "r2scan_rvv10_gap_without_spin_orbit_coupling_eV": 3.74, "spin_orbit_coupling_included": true, "bare_ionisation_energy_eV": 7.52, "bare_electron_affinity_eV": 2.84}, "fit": "1 cell of BaZrO₃(110) on 1 of GaAs(110), with [001] along [1-10], in 22.6 Å² and 59 atoms; the film is strained by −4.8% and −4.8% in the plane and +3.3% along its normal", "values": {"valence_offset_eV": -3.31, "conduction_offset_eV": 0.06, "work_of_separation_J_per_m2": 1.23, "shortest_distance_across_A": 1.91, "interface_dipole_eV": -0.97, "alignment": "between types I and II, as the two conduction edges are nearly level"}, "standard_errors": {}, "definitions": {"valence_offset_eV": "The film's valence edge less the substrate's.", "conduction_offset_eV": "The film's conduction edge less the substrate's.", "work_of_separation_J_per_m2": "The energy to part the interface into two relaxed slabs, with the film still strained.", "shortest_distance_across_A": "The shortest distance between an atom of the substrate and one of the film.", "interface_dipole_eV": "How far joining raises the film's levels against the substrate's, from where a common vacuum level puts them."}, "search": ["the learned potential PET-MAD, with D3's dispersion, relaxed 32 placings, and has a work of separation of 1.24 J/m² for this one", "GaAs ends, before relaxing and in one cell of its face, in GaAs, GaAs at 2.0 Å", "BaZrO₃ ends, before relaxing and in one cell of its face, in O, BaZrO at 1.5 Å, O₂ at 3.0 Å"], "other_endings": [], "bonding": "shortest distance across 1.91 Å (O–Ga, the film's atom first); contacts within 1.17 times their covalent radii and 0.7 Å of both atoms' shortest: O–Ga 4.4 per nm² at 1.91 Å, Ba–As 4.4 per nm² at 3.18 Å", "structure": {"cell_A": [[3.995, 0.0, 0.0], [0.0, 5.65, 0.0], [0.0, 0.0, 57.6]], "symbols": "Ga As Ga As Ga As Ga As Ga As Ga As Ga As Ga As Ga As Ga As Ga As Ga As O Ba Zr O O O Ba Zr O O O Ba Zr O O O Ba Zr O O O Ba Zr O O O Ba Zr O O O Ba Zr O O", "substrate_atoms": 24, "positions_from_the_learned_potential_A": [[1.99, 2.42, 7.23], [3.99, 1.23, 6.56], [3.99, 0.01, 8.71], [1.99, 4.25, 8.81], [2.0, 2.81, 10.81], [3.99, 1.39, 10.78], [0.0, 0.0, 12.79], [2.0, 4.24, 12.79], [2.0, 2.82, 14.79], [0.0, 1.41, 14.79], [0.0, 0.0, 16.78], [2.0, 4.24, 16.78], [2.0, 2.82, 18.78], [0.0, 1.41, 18.78], [0.0, 0.0, 20.78], [2.0, 4.24, 20.78], [2.0, 2.82, 22.78], [0.0, 1.41, 22.78], [0.0, 5.65, 24.78], [2.0, 4.23, 24.77], [2.0, 2.83, 26.77], [3.99, 1.42, 26.75], [0.02, 5.55, 28.65], [2.0, 4.08, 28.84], [0.09, 0.73, 51.04], [2.09, 5.32, 49.91], [0.09, 2.33, 49.99], [2.09, 2.78, 50.27], [0.09, 3.95, 48.44], [0.09, 1.23, 48.33], [2.09, 2.52, 46.84], [0.09, 5.32, 46.9], [2.09, 5.42, 46.91], [0.09, 1.12, 45.35], [0.09, 3.94, 45.35], [2.09, 5.36, 43.82], [0.09, 2.53, 43.82], [2.09, 2.53, 43.82], [0.09, 3.95, 42.29], [0.09, 1.12, 42.29], [2.09, 2.53, 40.75], [0.09, 5.36, 40.75], [2.09, 5.36, 40.75], [0.09, 1.12, 39.22], [0.09, 3.94, 39.22], [2.09, 5.36, 37.69], [0.09, 2.53, 37.69], [2.09, 2.53, 37.69], [0.09, 3.95, 36.16], [0.09, 1.12, 36.16], [2.08, 2.53, 34.62], [0.09, 5.34, 34.66], [2.09, 5.39, 34.6], [0.09, 1.18, 33.14], [0.09, 4.01, 33.04], [2.08, 5.37, 31.75], [0.09, 2.42, 31.56], [2.09, 2.57, 31.82], [0.06, 0.87, 30.29]], "relaxed_positions_A": [[1.99, 2.42, 7.23], [3.99, 1.23, 6.56], [3.99, 0.01, 8.71], [1.99, 4.25, 8.81], [2.0, 2.81, 10.81], [3.99, 1.39, 10.78], [0.0, 0.0, 12.79], [2.0, 4.24, 12.79], [2.0, 2.82, 14.79], [0.0, 1.41, 14.79], [0.0, 0.0, 16.78], [2.0, 4.24, 16.78], [2.0, 2.82, 18.78], [0.0, 1.41, 18.78], [0.0, 0.0, 20.78], [2.0, 4.24, 20.78], [2.0, 2.82, 22.78], [0.0, 1.41, 22.78], [-0.01, 5.64, 24.77], [1.99, 4.23, 24.78], [1.97, 2.82, 26.79], [3.97, 1.41, 26.76], [0.0, 5.56, 28.67], [1.97, 4.07, 28.87], [0.13, 0.8, 51.03], [2.13, 5.39, 49.9], [0.13, 2.41, 49.98], [2.13, 2.85, 50.26], [0.13, 4.03, 48.43], [0.13, 1.31, 48.32], [2.13, 2.6, 46.82], [0.13, 5.39, 46.88], [2.13, 5.5, 46.9], [0.13, 1.2, 45.33], [0.13, 4.02, 45.34], [2.13, 5.43, 43.8], [0.13, 2.61, 43.8], [2.13, 2.61, 43.8], [0.13, 4.02, 42.27], [0.13, 1.19, 42.27], [2.13, 2.61, 40.74], [0.13, 5.43, 40.74], [2.13, 5.43, 40.74], [0.13, 1.2, 39.21], [0.13, 4.02, 39.21], [2.13, 5.43, 37.67], [0.13, 2.61, 37.67], [2.13, 2.61, 37.67], [0.13, 4.02, 36.14], [0.13, 1.19, 36.14], [2.13, 2.61, 34.59], [0.13, 5.42, 34.62], [2.13, 5.45, 34.62], [0.14, 1.27, 33.13], [0.13, 4.1, 33.0], [2.12, 5.45, 31.73], [0.14, 2.51, 31.51], [2.13, 2.61, 31.84], [0.08, 0.94, 30.28]], "largest_force_eV_per_A": 0.05}, "notes_on_the_results": {"warnings": ["In the slab of BaZrO₃, the elements' potentials have shifted from the bulk's by amounts that differ by 0.56 eV, and their mean places its edges."]}, "run_times": ["structure search with the learned potential PET-MAD and D3 (59 atoms): 142 s on 16 vCPUs (AMD EPYC).", "r²SCAN+rVV10 potentials and edges of a bulk crystal in our DFT code, 2 runs (2 to 5 atoms): 5 to 9 s each on 16 vCPUs (AMD EPYC, Intel Xeon).", "HSE06 band edges of a bulk crystal in our DFT code, 2 runs (2 to 5 atoms): 5 to 11 s each on 16 vCPUs (AMD EPYC, Intel Xeon).", "r²SCAN+rVV10 relaxation of a slab in our DFT code, 3 runs (24 to 59 atoms): 28 to 506 s each on 16 vCPUs (AMD EPYC, Intel Xeon).", "r²SCAN+rVV10 single point of a slab in our DFT code, 3 runs (24 to 59 atoms): 16 to 64 s each on 16 vCPUs (AMD EPYC, Intel Xeon)."]}